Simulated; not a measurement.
{"series": "Thermal ALD on tetragonal MoSi₂(110) from MoBr4", "what_changes": "the co-reactant", "about": "These values are gathered from the members' own records, and the series may have further members that aren't given here. A pair of members is compared in the methods that have both. The methods disagree on it if two put it in opposite orders, each by more than any stated margin, and it's otherwise too close to tell if one is within that margin. Signs are counted likewise. A percentage is null where the mean size is within the margin. Agreement between methods doesn't show that they're right.", "quantities": [{"quantity": "the lowest temperature at which the film grows, limited or not, in K", "methods_and_checks": ["Our own mean-field simulations of thermal ALD on one face of the film, every 25 °C from 50 to 650 °C, with rate constants from plane-wave DFT: rev-vdW-DF2's structures and vibrations, and each functional's single points. The model has only the film's own surface and buries free carbon only where a quantity says so, so it can miss the decomposition that ends a real window. It assumes that by-products never return, so that an uphill cycle can run, that a dose of Si or B limits itself, and that just one layer of a compound film can react in a cycle, and mixes freely. It also assumes that H and a co-reactant's own species don't crowd the precursor's, though in DFT's layers they do. Many windows rest on that, so a note gives rev-vdW-DF2's value with shared crowding where it differs. Each cycle has its own list of steps, whose choice can change a carbon-bearing precursor's growth hundreds of times, and decide whether there is any. A full layer can jam, since a step's products need their whole size in it, which can give a false lack of growth. Growth counts as the film's where it's near its composition, the precursor doesn't go on depositing with its residues, and no one foreign solid stays favoured, with over one atom a nm² of its foreign elements on the face, through all the doses (in unlimited growth, the precursor's) of the last cycle, or of most of the last ones where they swing. One usually is after some dose, so a real film may be impure. Growth doesn't count as self-limited where a longer dose of the precursor, or of a co-reactant with Al or Zn, was found to raise the deposit steeply, to several layers. All four functionals put every checked deposition from a halide, a carbonyl or RuO4 too far uphill, by about half of its enthalpy's mean size, so a lack of growth, or etching, may be false even where they agree. This model missed our pass mark against published processes (70% of each outcome right, and temperatures within 50 K, better than guessing their median and 75% in order). So did an earlier version, whose cases guided its changes. It ran at its own doses, on flat faces, and is fitted to no case, but wasn't built blind to any. Growth counted, self-limited or not, at any temperature that the paper tried, unless one foreign solid stayed favoured. The figures are rev-vdW-DF2's. Its new cases are too few for a pass. Of 6 processes that grew the metal, it grew it in 3, but all of those are just old cases with one more dose. In 6 that grew an oxide or a nitride, it grew no metal, but nothing else either. For 7 precursors, its temperatures of decomposition were a mean 219 K from the published ones (42% of the absolute temperature; +162 K with its sign), or 120 K (23%; +40 K) if their carbon can become graphite, against 85 K for guessing their median. Many of the published ones are only upper bounds, and one is disputed. On the old cases, which are no test of the changes, it grew the metal in 19 of the 24 that did (RPBE in 4, and rev-vdW-DF2 in 2 if every adsorbate crowds every other), and wrongly in 3 of the 11 that didn't. It was off by 78 K (16%; +58 K) in 18 lowest reported temperatures of growth, against 47 K for guessing, and by 267 K (50%; +255 K) in 8 of decomposition, or 126 K (24%; +37 K) with graphite, against 86 K. Temperatures outside 50 to 650 °C count as those ends, and without graphite 9 of the 15 precursors didn't decompose below 650 °C. Most of the processes that grew the metal burn the ligands of Ru, Rh or Ir, and none confirms the model's growth from a chloride, or of a silicide or an aluminide. The model also missed our pass mark on published processes for Co, Cu, Ni, Pt, W and four nitrides, with no silicide or aluminide among them. They were listed beforehand, but the model was then changed after runs on closely related cycles, and a few weren't calculated. In rev-vdW-DF2 it grew the metal in 13 of 15 that did (7 if every adsorbate crowds every other, and 4 in RPBE), though two of those were only a Cu precursor's own decomposition. The count stayed at 13 until more of nitrogen's steps were added, which made it 14, but that came after these results had been seen, so the gain is no test. It grew the metal in just 2 of 12 more that had been set aside as poorer tests. It grew a conducting nitride in 2 of 10 that did, and only from 450 °C. Of 28 that gave an oxide, another nitride or nothing, it wrongly grew the conductor in 11 (4 with that crowding), and nothing in 14. With O₂ or O₃ as the only co-reactant, all 12 processes of Co, Cu, Ni and W really gave oxides, but it gave the metal in 7. It was off by a mean 122 K (23% of the absolute temperature; +89 K with its sign) in 11 lowest reported temperatures of growth, most of all on the nitrides, against 79 K for guessing their median. In 11 temperatures of decomposition, many only bounds and none on Cu or Ni, it was off by 264 K (51%; +264 K), or 135 K (26%; +84 K) with graphite, against 66 K. Those figures count as 650 °C the 2 that didn't grow below that, and the 7 that didn't decompose (1 with graphite)."], "members": [{"member": "Si2Cl6 and then H2", "note": "With shared crowding, 648 K. Any metal from the precursor by itself grows at this compound face's rates, though it would soon cover the face, so such growth may be false. MoBr3 leaves as fast as its vapour pressure in the model allows at 350 to 400 °C in rev-vdW-DF2; 400 to 500 °C in r²SCAN+rVV10; 375 to 425 °C in optB88-vdW. That rate is an upper bound, and the pressure can be several powers of ten off, so any etching, onset or end of growth there is unsure. In rev-vdW-DF2 at 350 to 400 °C a dose converts or removes nearly all of the main solid in the one layer within reach, so with a deeper reach it might go on.", "rev-vdW-DF2": 423.0, "r²SCAN+rVV10": 498.0, "optB88-vdW": 398.0, "RPBE": 448.0}, {"member": "Si2H6", "note": "With shared crowding, 648 K. Any metal from the precursor by itself grows at this compound face's rates, though it would soon cover the face, so such growth may be false. MoBr3 leaves as fast as its vapour pressure in the model allows at 350 to 400 °C in rev-vdW-DF2; 400 to 500 °C in r²SCAN+rVV10; 375 to 425 °C in optB88-vdW. That rate is an upper bound, and the pressure can be several powers of ten off, so any etching, onset or end of growth there is unsure. Such swings need the model's uniform layer, and may not be real. In rev-vdW-DF2 at 375 to 400 °C a dose converts or removes nearly all of the main solid in the one layer within reach, so with a deeper reach it might go on.", "rev-vdW-DF2": 623.0, "r²SCAN+rVV10": 673.0, "optB88-vdW": 573.0, "RPBE": 473.0}, {"member": "Si3H8", "note": "With shared crowding, 648 K. Any metal from the precursor by itself grows at this compound face's rates, though it would soon cover the face, so such growth may be false. MoBr3 leaves as fast as its vapour pressure in the model allows at 350 to 400 °C in rev-vdW-DF2; 400 to 500 °C in r²SCAN+rVV10; 375 to 425 °C in optB88-vdW. That rate is an upper bound, and the pressure can be several powers of ten off, so any etching, onset or end of growth there is unsure. In rev-vdW-DF2 at 350 to 400 °C a dose converts or removes nearly all of the main solid in the one layer within reach, so with a deeper reach it might go on.", "rev-vdW-DF2": 598.0, "r²SCAN+rVV10": 648.0, "optB88-vdW": 523.0, "RPBE": 473.0}, {"member": "SiCl4 and then H2", "note": "None up to 923 K in rev-vdW-DF2, r²SCAN+rVV10, optB88-vdW and RPBE. Any metal from the precursor by itself grows at this compound face's rates, though it would soon cover the face, so such growth may be false. MoBr3 leaves as fast as its vapour pressure in the model allows at 400 °C in r²SCAN+rVV10. That rate is an upper bound, and the pressure can be several powers of ten off, so any etching, onset or end of growth there is unsure."}, {"member": "SiH2I2", "note": "With shared crowding, 648 K. Any metal from the precursor by itself grows at this compound face's rates, though it would soon cover the face, so such growth may be false. MoBr3 leaves as fast as its vapour pressure in the model allows at 350 to 400 °C in rev-vdW-DF2; 400 to 500 °C in r²SCAN+rVV10; 375 to 425 °C in optB88-vdW. That rate is an upper bound, and the pressure can be several powers of ten off, so any etching, onset or end of growth there is unsure. In rev-vdW-DF2 at 350 to 400 °C a dose converts or removes nearly all of the main solid in the one layer within reach, so with a deeper reach it might go on.", "rev-vdW-DF2": 523.0, "r²SCAN+rVV10": 573.0, "optB88-vdW": 498.0, "RPBE": 448.0}, {"member": "SiH3CH3", "note": "None up to 923 K in rev-vdW-DF2, r²SCAN+rVV10, optB88-vdW and RPBE. With shared crowding, 573 K. The cycles already deposit from 673 K in r²SCAN+rVV10 (solid C), and only the favouring of that solid keeps this from counting. How much of it would form wasn't calculated. Any metal from the precursor by itself grows at this compound face's rates, though it would soon cover the face, so such growth may be false. MoBr3 leaves as fast as its vapour pressure in the model allows at 400 to 475 °C in r²SCAN+rVV10. That rate is an upper bound, and the pressure can be several powers of ten off, so any etching, onset or end of growth there is unsure."}, {"member": "SiH3Cl", "note": "With shared crowding, none. Any metal from the precursor by itself grows at this compound face's rates, though it would soon cover the face, so such growth may be false. MoBr3 leaves as fast as its vapour pressure in the model allows at 400 and 500 °C in r²SCAN+rVV10. That rate is an upper bound, and the pressure can be several powers of ten off, so any etching, onset or end of growth there is unsure. Growth counts as self-limited at 500 and 550 to 575 °C in rev-vdW-DF2, though it's unlimited at a lower temperature. Only thresholds tell the two apart, so it may still rise in step with the dose.", "rev-vdW-DF2": 748.0, "r²SCAN+rVV10": 773.0, "optB88-vdW": 748.0, "RPBE": 498.0}, {"member": "SiH3N(CH3)2", "note": "With shared crowding, none. The cycles already deposit from 423 K in rev-vdW-DF2 (solid C) and 423 K in optB88-vdW (solid C), and only the favouring of that solid keeps this from counting. How much of it would form wasn't calculated. Any metal from the precursor by itself grows at this compound face's rates, though it would soon cover the face, so such growth may be false. MoBr3 leaves as fast as its vapour pressure in the model allows at 350 to 400 °C in rev-vdW-DF2; 400 to 500 °C in r²SCAN+rVV10; 375 to 450 °C in optB88-vdW. That rate is an upper bound, and the pressure can be several powers of ten off, so any etching, onset or end of growth there is unsure. In rev-vdW-DF2 at 375 to 400 °C a dose converts or removes nearly all of the main solid in the one layer within reach, so with a deeper reach it might go on.", "rev-vdW-DF2": 498.0, "r²SCAN+rVV10": 573.0, "optB88-vdW": 448.0, "RPBE": 448.0}, {"member": "SiH4", "note": "With shared crowding, 648 K. Any metal from the precursor by itself grows at this compound face's rates, though it would soon cover the face, so such growth may be false. MoBr3 leaves as fast as its vapour pressure in the model allows at 400 to 450 and 500 °C in r²SCAN+rVV10; 375 to 425 °C in optB88-vdW. That rate is an upper bound, and the pressure can be several powers of ten off, so any etching, onset or end of growth there is unsure. At 375 °C in optB88-vdW the cycles don't settle, but swing, and their mean is given. Such swings need the model's uniform layer, and may not be real. Whether the film grows up to 400 °C in rev-vdW-DF2 is reversed if a metal atom can join or leave the film with one halogen, as at a kink.", "rev-vdW-DF2": 698.0, "r²SCAN+rVV10": 773.0, "optB88-vdW": 648.0, "RPBE": 473.0}, {"member": "SiH4 and then H2", "note": "With shared crowding, 648 K. Any metal from the precursor by itself grows at this compound face's rates, though it would soon cover the face, so such growth may be false. MoBr3 leaves as fast as its vapour pressure in the model allows at 350 to 400 °C in rev-vdW-DF2; 400 to 500 °C in r²SCAN+rVV10; 375 to 425 °C in optB88-vdW. That rate is an upper bound, and the pressure can be several powers of ten off, so any etching, onset or end of growth there is unsure. In rev-vdW-DF2 at 350 to 400 °C a dose converts or removes nearly all of the main solid in the one layer within reach, so with a deeper reach it might go on.", "rev-vdW-DF2": 623.0, "r²SCAN+rVV10": 648.0, "optB88-vdW": 623.0, "RPBE": 473.0}, {"member": "SiHCl3 and then H2", "note": "With shared crowding, 623 K. Any metal from the precursor by itself grows at this compound face's rates, though it would soon cover the face, so such growth may be false. MoBr3 leaves as fast as its vapour pressure in the model allows at 350 to 400 °C in rev-vdW-DF2; 400 to 500 °C in r²SCAN+rVV10; 375 to 425 °C in optB88-vdW. That rate is an upper bound, and the pressure can be several powers of ten off, so any etching, onset or end of growth there is unsure. In rev-vdW-DF2 at 350 to 400 °C a dose converts or removes nearly all of the main solid in the one layer within reach, so with a deeper reach it might go on.", "rev-vdW-DF2": 423.0, "r²SCAN+rVV10": 498.0, "optB88-vdW": 398.0, "RPBE": 448.0}], "agreement": {"all methods but RPBE": {"on_each_member's_sign": {"agree": 9, "disagree": 0}, "on_each_pair's_order": {"agree": 28, "disagree": 0, "too_close_to_tell": 8}}, "all methods": {"on_each_member's_sign": {"agree": 9, "disagree": 0}, "on_each_pair's_order": {"agree": 4, "disagree": 0, "too_close_to_tell": 32}}, "r²SCAN+rVV10 against rev-vdW-DF2": {"on_each_member's_sign": {"agree": 9, "disagree": 0}, "on_each_pair's_order": {"agree": 30, "disagree": 0, "too_close_to_tell": 6}, "mean_difference": 55.6, "mean_absolute_difference_as_percent_of_the_mean_size": 9.7, "mean_absolute_difference_in_changes_between_members_as_percent_of_their_mean_size": 17.2}, "optB88-vdW against rev-vdW-DF2": {"on_each_member's_sign": {"agree": 9, "disagree": 0}, "on_each_pair's_order": {"agree": 29, "disagree": 0, "too_close_to_tell": 7}, "mean_difference": -33.3, "mean_absolute_difference_as_percent_of_the_mean_size": 5.8, "mean_absolute_difference_in_changes_between_members_as_percent_of_their_mean_size": 21.2}, "RPBE against rev-vdW-DF2": {"on_each_member's_sign": {"agree": 9, "disagree": 0}, "on_each_pair's_order": {"agree": 4, "disagree": 0, "too_close_to_tell": 32}, "mean_difference": -108.0, "mean_absolute_difference_as_percent_of_the_mean_size": 20.8, "mean_absolute_difference_in_changes_between_members_as_percent_of_their_mean_size": 85.9}}}, {"quantity": "the width of the film's window of self-limited growth up to 400 °C, in K (25 for each temperature in it)", "methods_and_checks": ["Our own mean-field simulations of thermal ALD on one face of the film, every 25 °C from 50 to 650 °C, with rate constants from plane-wave DFT: rev-vdW-DF2's structures and vibrations, and each functional's single points. The model has only the film's own surface and buries free carbon only where a quantity says so, so it can miss the decomposition that ends a real window. It assumes that by-products never return, so that an uphill cycle can run, that a dose of Si or B limits itself, and that just one layer of a compound film can react in a cycle, and mixes freely. It also assumes that H and a co-reactant's own species don't crowd the precursor's, though in DFT's layers they do. Many windows rest on that, so a note gives rev-vdW-DF2's value with shared crowding where it differs. Each cycle has its own list of steps, whose choice can change a carbon-bearing precursor's growth hundreds of times, and decide whether there is any. A full layer can jam, since a step's products need their whole size in it, which can give a false lack of growth. Growth counts as the film's where it's near its composition, the precursor doesn't go on depositing with its residues, and no one foreign solid stays favoured, with over one atom a nm² of its foreign elements on the face, through all the doses (in unlimited growth, the precursor's) of the last cycle, or of most of the last ones where they swing. One usually is after some dose, so a real film may be impure. Growth doesn't count as self-limited where a longer dose of the precursor, or of a co-reactant with Al or Zn, was found to raise the deposit steeply, to several layers. All four functionals put every checked deposition from a halide, a carbonyl or RuO4 too far uphill, by about half of its enthalpy's mean size, so a lack of growth, or etching, may be false even where they agree. This model missed our pass mark against published processes (70% of each outcome right, and temperatures within 50 K, better than guessing their median and 75% in order). So did an earlier version, whose cases guided its changes. It ran at its own doses, on flat faces, and is fitted to no case, but wasn't built blind to any. Growth counted, self-limited or not, at any temperature that the paper tried, unless one foreign solid stayed favoured. The figures are rev-vdW-DF2's. Its new cases are too few for a pass. Of 6 processes that grew the metal, it grew it in 3, but all of those are just old cases with one more dose. In 6 that grew an oxide or a nitride, it grew no metal, but nothing else either. For 7 precursors, its temperatures of decomposition were a mean 219 K from the published ones (42% of the absolute temperature; +162 K with its sign), or 120 K (23%; +40 K) if their carbon can become graphite, against 85 K for guessing their median. Many of the published ones are only upper bounds, and one is disputed. On the old cases, which are no test of the changes, it grew the metal in 19 of the 24 that did (RPBE in 4, and rev-vdW-DF2 in 2 if every adsorbate crowds every other), and wrongly in 3 of the 11 that didn't. It was off by 78 K (16%; +58 K) in 18 lowest reported temperatures of growth, against 47 K for guessing, and by 267 K (50%; +255 K) in 8 of decomposition, or 126 K (24%; +37 K) with graphite, against 86 K. Temperatures outside 50 to 650 °C count as those ends, and without graphite 9 of the 15 precursors didn't decompose below 650 °C. Most of the processes that grew the metal burn the ligands of Ru, Rh or Ir, and none confirms the model's growth from a chloride, or of a silicide or an aluminide. The model also missed our pass mark on published processes for Co, Cu, Ni, Pt, W and four nitrides, with no silicide or aluminide among them. They were listed beforehand, but the model was then changed after runs on closely related cycles, and a few weren't calculated. In rev-vdW-DF2 it grew the metal in 13 of 15 that did (7 if every adsorbate crowds every other, and 4 in RPBE), though two of those were only a Cu precursor's own decomposition. The count stayed at 13 until more of nitrogen's steps were added, which made it 14, but that came after these results had been seen, so the gain is no test. It grew the metal in just 2 of 12 more that had been set aside as poorer tests. It grew a conducting nitride in 2 of 10 that did, and only from 450 °C. Of 28 that gave an oxide, another nitride or nothing, it wrongly grew the conductor in 11 (4 with that crowding), and nothing in 14. With O₂ or O₃ as the only co-reactant, all 12 processes of Co, Cu, Ni and W really gave oxides, but it gave the metal in 7. It was off by a mean 122 K (23% of the absolute temperature; +89 K with its sign) in 11 lowest reported temperatures of growth, most of all on the nitrides, against 79 K for guessing their median. In 11 temperatures of decomposition, many only bounds and none on Cu or Ni, it was off by 264 K (51%; +264 K), or 135 K (26%; +84 K) with graphite, against 66 K. Those figures count as 650 °C the 2 that didn't grow below that, and the 7 that didn't decompose (1 with graphite)."], "members": [{"member": "Si2Cl6 and then H2", "note": "With shared crowding, 50 K. Any metal from the precursor by itself grows at this compound face's rates, though it would soon cover the face, so such growth may be false. MoBr3 leaves as fast as its vapour pressure in the model allows at 350 to 400 °C in rev-vdW-DF2; 400 to 500 °C in r²SCAN+rVV10; 375 to 425 °C in optB88-vdW. That rate is an upper bound, and the pressure can be several powers of ten off, so any etching, onset or end of growth there is unsure. In rev-vdW-DF2 at 350 to 400 °C a dose converts or removes nearly all of the main solid in the one layer within reach, so with a deeper reach it might go on."}, {"member": "Si2H6", "note": "With shared crowding, 50 K. Any metal from the precursor by itself grows at this compound face's rates, though it would soon cover the face, so such growth may be false. MoBr3 leaves as fast as its vapour pressure in the model allows at 350 to 400 °C in rev-vdW-DF2; 400 to 500 °C in r²SCAN+rVV10; 375 to 425 °C in optB88-vdW. That rate is an upper bound, and the pressure can be several powers of ten off, so any etching, onset or end of growth there is unsure. Such swings need the model's uniform layer, and may not be real. In rev-vdW-DF2 at 375 to 400 °C a dose converts or removes nearly all of the main solid in the one layer within reach, so with a deeper reach it might go on."}, {"member": "Si3H8", "note": "With shared crowding, 50 K. Any metal from the precursor by itself grows at this compound face's rates, though it would soon cover the face, so such growth may be false. MoBr3 leaves as fast as its vapour pressure in the model allows at 350 to 400 °C in rev-vdW-DF2; 400 to 500 °C in r²SCAN+rVV10; 375 to 425 °C in optB88-vdW. That rate is an upper bound, and the pressure can be several powers of ten off, so any etching, onset or end of growth there is unsure. In rev-vdW-DF2 at 350 to 400 °C a dose converts or removes nearly all of the main solid in the one layer within reach, so with a deeper reach it might go on."}, {"member": "SiCl4 and then H2", "note": "Any metal from the precursor by itself grows at this compound face's rates, though it would soon cover the face, so such growth may be false. MoBr3 leaves as fast as its vapour pressure in the model allows at 400 °C in r²SCAN+rVV10. That rate is an upper bound, and the pressure can be several powers of ten off, so any etching, onset or end of growth there is unsure.", "rev-vdW-DF2": 0.0, "r²SCAN+rVV10": 0.0, "optB88-vdW": 0.0, "RPBE": 0.0}, {"member": "SiH2I2", "note": "With shared crowding, 50 K. Any metal from the precursor by itself grows at this compound face's rates, though it would soon cover the face, so such growth may be false. MoBr3 leaves as fast as its vapour pressure in the model allows at 350 to 400 °C in rev-vdW-DF2; 400 to 500 °C in r²SCAN+rVV10; 375 to 425 °C in optB88-vdW. That rate is an upper bound, and the pressure can be several powers of ten off, so any etching, onset or end of growth there is unsure. In rev-vdW-DF2 at 350 to 400 °C a dose converts or removes nearly all of the main solid in the one layer within reach, so with a deeper reach it might go on."}, {"member": "SiH3CH3", "note": "With shared crowding, 25 K. Any metal from the precursor by itself grows at this compound face's rates, though it would soon cover the face, so such growth may be false. MoBr3 leaves as fast as its vapour pressure in the model allows at 400 to 475 °C in r²SCAN+rVV10. That rate is an upper bound, and the pressure can be several powers of ten off, so any etching, onset or end of growth there is unsure.", "rev-vdW-DF2": 0.0, "r²SCAN+rVV10": 0.0, "optB88-vdW": 0.0, "RPBE": 0.0}, {"member": "SiH3Cl", "note": "Any metal from the precursor by itself grows at this compound face's rates, though it would soon cover the face, so such growth may be false. MoBr3 leaves as fast as its vapour pressure in the model allows at 400 and 500 °C in r²SCAN+rVV10. That rate is an upper bound, and the pressure can be several powers of ten off, so any etching, onset or end of growth there is unsure. Growth counts as self-limited at 500 and 550 to 575 °C in rev-vdW-DF2, though it's unlimited at a lower temperature. Only thresholds tell the two apart, so it may still rise in step with the dose.", "rev-vdW-DF2": 0.0, "r²SCAN+rVV10": 0.0, "optB88-vdW": 0.0}, {"member": "SiH3N(CH3)2", "note": "With shared crowding, 0 K. Any metal from the precursor by itself grows at this compound face's rates, though it would soon cover the face, so such growth may be false. MoBr3 leaves as fast as its vapour pressure in the model allows at 350 to 400 °C in rev-vdW-DF2; 400 to 500 °C in r²SCAN+rVV10; 375 to 450 °C in optB88-vdW. That rate is an upper bound, and the pressure can be several powers of ten off, so any etching, onset or end of growth there is unsure. In rev-vdW-DF2 at 375 to 400 °C a dose converts or removes nearly all of the main solid in the one layer within reach, so with a deeper reach it might go on."}, {"member": "SiH4", "note": "With shared crowding, 50 K. Any metal from the precursor by itself grows at this compound face's rates, though it would soon cover the face, so such growth may be false. MoBr3 leaves as fast as its vapour pressure in the model allows at 400 to 450 and 500 °C in r²SCAN+rVV10; 375 to 425 °C in optB88-vdW. That rate is an upper bound, and the pressure can be several powers of ten off, so any etching, onset or end of growth there is unsure. At 375 °C in optB88-vdW the cycles don't settle, but swing, and their mean is given. Such swings need the model's uniform layer, and may not be real. Whether the film grows up to 400 °C in rev-vdW-DF2 is reversed if a metal atom can join or leave the film with one halogen, as at a kink.", "rev-vdW-DF2": 0.0, "r²SCAN+rVV10": 0.0}, {"member": "SiH4 and then H2", "note": "With shared crowding, 50 K. Any metal from the precursor by itself grows at this compound face's rates, though it would soon cover the face, so such growth may be false. MoBr3 leaves as fast as its vapour pressure in the model allows at 350 to 400 °C in rev-vdW-DF2; 400 to 500 °C in r²SCAN+rVV10; 375 to 425 °C in optB88-vdW. That rate is an upper bound, and the pressure can be several powers of ten off, so any etching, onset or end of growth there is unsure. In rev-vdW-DF2 at 350 to 400 °C a dose converts or removes nearly all of the main solid in the one layer within reach, so with a deeper reach it might go on."}, {"member": "SiHCl3 and then H2", "note": "With shared crowding, 75 K. Any metal from the precursor by itself grows at this compound face's rates, though it would soon cover the face, so such growth may be false. MoBr3 leaves as fast as its vapour pressure in the model allows at 350 to 400 °C in rev-vdW-DF2; 400 to 500 °C in r²SCAN+rVV10; 375 to 425 °C in optB88-vdW. That rate is an upper bound, and the pressure can be several powers of ten off, so any etching, onset or end of growth there is unsure. In rev-vdW-DF2 at 350 to 400 °C a dose converts or removes nearly all of the main solid in the one layer within reach, so with a deeper reach it might go on."}]}]}